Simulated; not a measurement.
{"material": "amorphous La₄₀Si₃₇Y₁₇Ti₆ oxynitride with 31% N", "family": "silicate, aluminate and oxynitride glasses", "design": {"Al": 0, "Mg": 0, "Sr": 0, "La": 40, "Y": 17, "Sc": 0, "Ta": 0, "Ti": 6, "nitrogen": 31}, "nominal_atomic_percent": {"La": 16.1, "Si": 14.89, "Y": 6.84, "Ti": 2.42, "O": 41.23, "N": 18.52}, "method": "One small cell of this glass, which a learned potential quenched from the melt. r²SCAN in the DFT code relaxed the atoms without spin, in a cell whose volume the potential had set, and HSE06 was run on the result. A gap lies between a cell's highest filled and lowest empty levels at Γ, so tail and defect states count. The formation energy is from the elements' crystals and O₂ and N₂ molecules, with no correction. The quench is many orders of magnitude faster than any real melt's, and the glass has no hydrogen or pores, so a deposited film may be denser or lighter. This composition may crystallise, unmix or lose nitrogen when it is really melted.", "check_against_measurements": "None of these values has been checked against measurements.", "atoms_in_the_cell": {"La": 13, "N": 15, "O": 34, "Si": 12, "Ti": 2, "Y": 6}, "shows_crystalline_order": false, "formation_energy_ev_per_atom": -2.823, "r2scan_gap_ev": 2.91, "hse06_gap_ev": 3.872, "relaxation": {"converged": true, "steps": 7, "energy_change_ev": -0.166, "largest_force_left_ev_per_angstrom": 0.055}, "structure_from_the_learned_potential": {"cubic_cell_side_angstrom": 10.606, "positions_angstrom": {"La": [[3.099, 5.624, 8.408], [0.772, 1.465, 8.928], [2.049, 3.195, 5.383], [9.008, 9.065, 7.148], [2.92, 3.561, 1.455], [3.351, 9.893, 3.181], [4.813, 9.917, 7.316], [8.828, 4.788, 4.264], [6.118, 7.465, 9.584], [6.821, 8.817, 3.257], [9.471, 5.532, 8.745], [9.583, 1.325, 3.39], [10.454, 8.377, 3.381]], "N": [[8.423, 6.89, 3.14], [6.183, 5.638, 5.06], [2.23, 6.139, 1.811], [0.648, 5.678, 4.43], [1.341, 6.566, 9.652], [8.855, 3.46, 2.098], [2.222, 7.806, 3.965], [0.648, 2.184, 1.243], [2.825, 9.659, 5.854], [3.873, 3.377, 7.141], [10.299, 7.4, 1.129], [4.896, 7.123, 2.752], [5.198, 2.877, 1.72], [4.402, 7.356, 5.549], [3.391, 5.093, 4.042]], "O": [[7.762, 5.576, 0.029], [6.548, 1.315, 6.923], [5.477, 10.583, 4.919], [1.052, 10.53, 2.719], [6.726, 8.105, 6.725], [8.816, 9.937, 2.303], [1.87, 7.084, 6.562], [5.598, 5.895, 7.684], [2.916, 3.346, 9.656], [10.328, 2.927, 4.709], [8.09, 0.014, 5.082], [3.474, 1.901, 3.726], [3.371, 8.517, 0.97], [1.35, 1.274, 6.639], [9.778, 6.682, 6.519], [6.228, 9.861, 9.466], [9.507, 3.145, 9.932], [7.261, 8.211, 0.978], [3.709, 0.989, 8.792], [8.593, 7.939, 9.106], [5.564, 2.755, 9.28], [0.093, 9.755, 5.472], [3.887, 8.165, 8.558], [2.959, 0.827, 1.106], [7.983, 3.928, 7.568], [5.46, 0.158, 2.295], [6.663, 2.312, 4.513], [0.332, 4.738, 0.736], [0.933, 4.776, 7.092], [0.77, 10.368, 0.02], [1.026, 9.727, 7.949], [9.229, 0.38, 8.651], [4.374, 6.12, 0.154], [7.392, 1.37, 0.162]], "Si": [[1.341, 10.25, 6.414], [3.796, 6.985, 1.436], [4.014, 2.614, 8.634], [1.34, 0.658, 1.273], [0.627, 6.057, 6.102], [10.069, 3.347, 0.911], [0.901, 6.293, 0.652], [2.092, 6.122, 3.576], [5.83, 6.802, 6.317], [4.734, 6.167, 4.173], [2.821, 7.992, 5.541], [6.764, 0.883, 5.37]], "Ti": [[8.507, 6.84, 1.307], [5.215, 1.836, 3.195]], "Y": [[6.002, 3.851, 6.595], [7.055, 3.549, 0.745], [8.441, 9.884, 0.013], [2.049, 8.682, 9.673], [7.792, 1.996, 8.661], [5.174, 0.767, 0.137]]}}, "structure_relaxed_by_dft": {"cubic_cell_side_angstrom": 10.606, "positions_angstrom": {"La": [[3.116, 5.631, 8.403], [0.748, 1.448, 8.915], [2.046, 3.227, 5.378], [8.997, 9.064, 7.154], [2.93, 3.542, 1.49], [3.373, 9.864, 3.18], [4.809, 9.936, 7.294], [8.877, 4.793, 4.26], [6.131, 7.482, 9.582], [6.845, 8.775, 3.248], [9.43, 5.539, 8.755], [9.585, 1.322, 3.438], [10.451, 8.371, 3.346]], "N": [[8.422, 6.92, 3.151], [6.195, 5.666, 5.063], [2.234, 6.102, 1.831], [0.644, 5.706, 4.435], [1.396, 6.614, 9.686], [8.854, 3.508, 2.107], [2.225, 7.815, 3.967], [0.645, 2.191, 1.271], [2.81, 9.673, 5.87], [3.883, 3.361, 7.139], [10.276, 7.349, 1.138], [4.885, 7.123, 2.748], [5.208, 2.882, 1.719], [4.402, 7.383, 5.544], [3.393, 5.102, 4.099]], "O": [[7.744, 5.56, 0.005], [6.567, 1.306, 6.905], [5.47, 10.58, 4.905], [1.073, 10.518, 2.71], [6.702, 8.112, 6.78], [8.807, 9.958, 2.3], [1.865, 7.096, 6.568], [5.597, 5.887, 7.676], [2.944, 3.331, 9.681], [10.329, 2.953, 4.722], [8.077, 0.035, 5.043], [3.469, 1.941, 3.634], [3.352, 8.487, 0.982], [1.314, 1.279, 6.628], [9.788, 6.679, 6.544], [6.243, 9.876, 9.463], [9.471, 3.118, 9.953], [7.315, 8.196, 0.965], [3.703, 0.968, 8.788], [8.621, 7.912, 9.071], [5.57, 2.698, 9.275], [0.082, 9.744, 5.476], [3.895, 8.176, 8.569], [2.933, 0.776, 1.042], [7.97, 3.941, 7.602], [5.46, 0.163, 2.275], [6.649, 2.318, 4.505], [0.315, 4.737, 0.671], [0.949, 4.786, 7.092], [0.672, 10.371, 0.044], [1.003, 9.748, 7.957], [9.202, 0.376, 8.641], [4.382, 6.112, 0.145], [7.41, 1.363, 0.183]], "Si": [[1.323, 10.256, 6.412], [3.795, 6.956, 1.427], [4.013, 2.597, 8.632], [1.323, 0.654, 1.27], [0.633, 6.069, 6.112], [10.064, 3.35, 0.913], [0.915, 6.288, 0.659], [2.104, 6.13, 3.597], [5.82, 6.814, 6.324], [4.736, 6.185, 4.186], [2.812, 8.012, 5.547], [6.746, 0.88, 5.349]], "Ti": [[8.504, 6.782, 1.312], [5.221, 1.832, 3.17]], "Y": [[6.008, 3.856, 6.574], [7.071, 3.548, 0.735], [8.516, 9.893, 0.047], [2.083, 8.715, 9.68], [7.773, 1.988, 8.666], [5.194, 0.757, 0.122]]}}, "run_times": ["a learned potential's quench at 7 K/ps in LAMMPS, 4 melts to a run, 4 runs (400 atoms): 3,181 to 3,500 s each on 4 vCPUs (AMD EPYC).", "a learned potential's quench of 6 small cells in LAMMPS (82 atoms): 276 s on 4 vCPUs (AMD EPYC).", "r²SCAN relaxation, 6 runs (77 to 82 atoms): 40 to 216 s each on 16 vCPUs (AMD EPYC).", "r²SCAN single point, 6 runs (77 to 82 atoms): 9 to 20 s each on 16 vCPUs (AMD EPYC, Intel Xeon).", "HSE06 single point, 6 runs (77 to 82 atoms): 18 to 36 s each on 16 vCPUs (AMD EPYC, Intel Xeon)."]}